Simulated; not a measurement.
{"material": "P6/mmm ScB₂(0001) on Pnnm RuAs₂(001)", "family": "metals on semiconductors and insulators", "design": {"substrate": "RuAs2", "film": "ScB2", "fit": 1}, "method": "One abrupt interface between two stoichiometric slabs in vacuum, at 0 K, with the film strained to the substrate. Indices are on the axes of each space group's standard setting. Each crystal was relaxed beforehand in r²SCAN+rVV10 in VASP. The learned potential PET-MAD ranked its faces and endings, and with D3 chose the arrangement, and but for magnetic metals and some other magnets set the film's thinning and inner displacements and each slab's far face, which DFT holds as they are. r²SCAN+rVV10 in our DFT code (PAW, 480 eV, dipole correction) relaxed up to 6 Å on each side of the interface, and the same atoms of each slab alone, for up to three pairs of endings. The values are those of the pair with the highest work of separation less the cost of its two cuts, which is the potential's less what the bare slabs gain in DFT. Band edges are those of the unstrained bulk crystals in HSE06, plus any spin–orbit shift from r²SCAN in VASP, lined up by the atoms' potentials in each slab's middle, and followed to the interface along any field there.", "check_against_measurements": {"summary": "The barriers were compared with published measurements on 249 pairs, whatever face was measured and with a pair's two barriers related by its measured gap, and were 0.45 eV off for electrons and 0.53 for holes (root mean square), with the largest misses on wide gaps. Their differences between two substrates under one metal beat predicting none, though for electrons only narrowly without the gaps of over 5 eV, but those between two metals on one substrate didn't: they were 0.44 eV off against 0.38, though 70% of those measured at 0.2 eV or more had the right sign. The works were compared with those of 62 pairs, mostly from liquid drops on ceramics or glass and then raised by 28% (the median by which the solid metals' calculated surface energies exceed their liquids' measured surface tensions), and were 0.76 J/m² too high on average, most of all on nitrides, SiC and diamond, and their differences were worse than predicting none (1.04 against 0.54 J/m²). The dipole is unchecked. Where two metals' barriers were calculated to differ by 0.65 eV or more, the measured difference was typically a third of that, so a ranking of metals is the calculation's, and may not hold in real contacts. The 25 electron barriers that were calculated at 0.6 eV or less, with 1.5 eV or more for holes, were 0.5 eV too low on average. About a fifth of the library was added after this comparison: most of its magnets, ordered alloys and semimetals, every crystal of over 24 atoms, and those with Pr, Nd or a noble gas. Eleven electron barriers with those metals, seven of them Cr's, were then 0.77 eV off, or 0.43 without Cr on BN, which was 2.2 eV too low. Three more were stopped unfinished.", "properties": {"electron barrier": {"bar": "missed, with an error in a change of substrate of 0.63 eV, against a bar of 0.40 and 1.31 for predicting no change", "least_change_taken_as_resolved": "0.65 eV"}, "hole barrier": {"bar": "missed, with an error in a change of substrate of 0.80 eV, against a bar of 0.40 and 1.71 for predicting no change", "least_change_taken_as_resolved": "0.8 eV"}}, "failed": {"a barrier's change between two metals on one substrate": "an error of 0.44 eV, against a bar of 0.40 and 0.38 for predicting no change", "work of separation": "an error in a change of 1.04 J/m², against a bar of 0.45 and 0.54 for predicting no change"}}, "known_limit": "Against measurements of liquid metals on crystals with a gap, this method's works of separation did worse than predicting no change. They are those of ideal, clean faces, and can be many times the measured ones, above all on diamond, SiC and nitrides.", "warnings": ["Nothing tests how far the two crystals would react in time, or whether this interface could be grown. Other faces, endings or oxygen contents can give very different values."], "caution": "Some of these results are doubtful; see the notes after them.", "substrate": {"formula": "RuAs2", "space_group": "Pnnm", "lattice_lengths_A": [5.427, 6.193, 2.992], "face": "(001)", "cells_in_the_ending": 1, "outer_planes_before_relaxing": "RuAs₂, RuAs₂ at 1.5 Å, RuAs₂ at 3.0 Å", "on_the_relaxed_bare_face": "each element's outermost atom lies at a depth of 0.0 Å for As and 0.1 Å for Ru", "hse06_gap_eV": 1.0, "r2scan_rvv10_gap_without_spin_orbit_coupling_eV": 0.62, "spin_orbit_coupling_included": true, "bare_ionisation_energy_eV": 5.24, "bare_electron_affinity_eV": 4.24}, "film": {"formula": "ScB2", "space_group": "P6/mmm", "lattice_lengths_A": [3.143, 3.143, 3.53], "face": "(0001)", "cells_in_the_ending": 1, "outer_planes_before_relaxing": "B₂, Sc at 1.8 Å", "on_the_relaxed_bare_face": "each element's outermost atom lies at a depth of 0.0 Å for B and 1.6 Å for Sc", "note": "The lattice lengths are the unstrained crystal's, and the bare levels the strained film's.", "bare_work_function_eV": 5.73}, "fit": "4 cells of ScB₂(0001) on 1 of RuAs₂(001), with [1-100] along [100], in 33.6 Å² and 93 atoms; the film is strained by −0.3% and −1.5% in the plane and +0.4% along its normal", "values": {"electron_barrier_eV": 0.45, "hole_barrier_eV": 0.55, "work_of_separation_J_per_m2": 3.87, "shortest_distance_across_A": 2.13, "interface_dipole_eV": 1.04}, "standard_errors": {"work_of_separation_J_per_m2": 0.04, "electron_barrier_eV": 0.18, "hole_barrier_eV": 0.18, "interface_dipole_eV": 1.04, "shortest_distance_across_A": 0.21}, "definitions": {"electron_barrier_eV": "The substrate's conduction edge less the Fermi level.", "hole_barrier_eV": "The Fermi level less the substrate's valence edge.", "work_of_separation_J_per_m2": "The energy to part the interface into two relaxed slabs, with the film still strained.", "shortest_distance_across_A": "The shortest distance between an atom of the substrate and one of the film.", "interface_dipole_eV": "How far joining raises the film's levels against the substrate's, from where a common vacuum level puts them.", "standard_errors": "Rough allowances for tied endings, a field in a slab, charge in r²SCAN's bands or a semimetal's gap on the k-mesh. They aren't statistical, and leave out the method's own error."}, "search": ["the learned potential PET-MAD, with D3's dispersion, relaxed 32 placings of 2 pairs of endings, and has a work of separation of 3.90 J/m² for this one", "RuAs₂ ends, before relaxing and in one cell of its face, in RuAs₂, RuAs₂ at 1.5 Å, RuAs₂ at 3.0 Å", "ScB₂ ends, before relaxing and in one cell of its face, in B₂, Sc at 1.8 Å"], "other_endings": ["in the same DFT with ScB₂ ending in Sc, B₂ at 1.8 Å, which ranks 0.09 J/m² behind: electron barrier 0.80 eV, hole barrier 0.20 eV, dipole −1.04 eV and work of separation 3.80 J/m², with a bare work function of 4.00 eV for ScB₂ and Sc–Ru nearest across (its joined cell's furthest atom, of Sc, moved 0.23 Å; less sure, for a field in a slab and states deep in a bare slab's gap)", "another pair of endings ties with the first, in this ranking or in the potential's alone, so its values could have come first"], "bonding": "shortest distance across 2.13 Å (B–As, the film's atom first); contacts within 1.17 times their covalent radii and 0.7 Å of both atoms' shortest: B–As 11.9 per nm² at 2.13 Å, B–Ru 17.9 per nm² at 2.41–2.42 Å", "structure": {"cell_A": [[5.427, 0.0, 0.0], [0.0, 6.193, 0.0], [0.0, 0.0, 50.4]], "symbols": "Ru As As Ru As As Ru As As Ru As As Ru As As Ru As As Ru As As Ru As As Ru As As Ru As As Ru As As Ru As As Ru As As Ru As As Ru As As Sc B B Sc B B Sc B B Sc B B Sc B B Sc B B Sc B B Sc B B Sc B B Sc B B Sc B B Sc B B Sc B B Sc B B Sc B B Sc B B", "substrate_atoms": 45, "positions_from_the_learned_potential_A": [[5.43, 6.19, 7.81], [4.55, 3.95, 7.69], [0.89, 2.24, 7.69], [2.72, 3.1, 9.15], [1.79, 5.37, 9.1], [3.64, 0.83, 9.11], [0.0, 0.0, 10.65], [4.51, 3.93, 10.63], [0.92, 2.26, 10.63], [2.71, 3.1, 12.12], [1.79, 5.37, 12.12], [3.65, 0.83, 12.12], [0.0, 0.0, 13.62], [4.5, 3.92, 13.62], [0.93, 2.27, 13.62], [2.71, 3.1, 15.11], [1.79, 5.37, 15.11], [3.64, 0.83, 15.11], [0.0, 0.0, 16.61], [4.5, 3.92, 16.61], [0.93, 2.27, 16.61], [2.71, 3.1, 18.1], [1.79, 5.37, 18.1], [3.64, 0.83, 18.1], [0.0, 0.0, 19.6], [4.5, 3.92, 19.6], [0.93, 2.27, 19.6], [2.71, 3.1, 21.1], [1.79, 5.37, 21.1], [3.64, 0.83, 21.1], [0.0, 0.0, 22.59], [4.5, 3.92, 22.59], [0.93, 2.27, 22.59], [2.71, 3.1, 24.06], [1.79, 5.37, 24.1], [3.64, 0.83, 24.09], [5.43, 6.19, 25.59], [4.5, 3.93, 25.53], [0.92, 2.26, 25.53], [2.71, 3.1, 26.96], [1.77, 5.39, 27.18], [3.66, 0.81, 27.17], [5.42, 0.0, 28.89], [4.43, 3.81, 28.51], [0.99, 2.37, 28.52], [2.71, 4.65, 42.71], [4.52, 4.65, 41.0], [3.61, 0.0, 40.99], [2.71, 4.65, 39.2], [4.52, 4.65, 37.45], [3.62, 0.0, 37.45], [2.71, 4.65, 35.68], [4.52, 4.64, 33.91], [3.61, 6.19, 33.91], [2.71, 4.63, 32.12], [4.54, 4.68, 30.46], [3.61, 0.01, 30.41], [2.71, 1.55, 42.71], [4.52, 1.55, 41.0], [3.61, 3.1, 40.99], [2.71, 1.55, 39.2], [4.52, 1.55, 37.45], [3.62, 3.1, 37.45], [2.71, 1.55, 35.68], [4.52, 1.54, 33.91], [3.62, 3.09, 33.91], [2.71, 1.56, 32.12], [4.5, 1.52, 30.45], [3.63, 3.08, 30.37], [5.42, 0.01, 42.71], [1.8, 0.0, 41.0], [0.9, 1.55, 40.99], [5.42, 0.0, 39.2], [1.81, 0.0, 37.45], [0.9, 1.55, 37.45], [5.43, 0.0, 35.68], [1.81, 6.19, 33.91], [0.91, 1.54, 33.91], [5.42, 6.19, 32.15], [1.81, 6.17, 30.41], [0.88, 1.51, 30.47], [5.42, 3.1, 42.71], [1.8, 3.1, 41.0], [0.9, 4.64, 40.99], [5.42, 3.1, 39.2], [1.81, 3.1, 37.45], [0.9, 4.65, 37.45], [5.43, 3.1, 35.68], [1.81, 3.09, 33.91], [0.91, 4.64, 33.91], [5.42, 3.1, 32.16], [1.79, 3.11, 30.37], [0.92, 4.67, 30.44]], "relaxed_positions_A": [[5.43, 6.19, 7.81], [4.55, 3.95, 7.69], [0.89, 2.24, 7.69], [2.72, 3.1, 9.15], [1.79, 5.37, 9.1], [3.64, 0.83, 9.11], [0.0, 0.0, 10.65], [4.51, 3.93, 10.63], [0.92, 2.26, 10.63], [2.71, 3.1, 12.12], [1.79, 5.37, 12.12], [3.65, 0.83, 12.12], [0.0, 0.0, 13.62], [4.5, 3.92, 13.62], [0.93, 2.27, 13.62], [2.71, 3.1, 15.11], [1.79, 5.37, 15.11], [3.64, 0.83, 15.11], [0.0, 0.0, 16.61], [4.5, 3.92, 16.61], [0.93, 2.27, 16.61], [2.71, 3.1, 18.1], [1.79, 5.37, 18.1], [3.64, 0.83, 18.1], [0.0, 0.0, 19.6], [4.5, 3.92, 19.6], [0.93, 2.27, 19.6], [2.71, 3.1, 21.1], [1.79, 5.37, 21.1], [3.64, 0.83, 21.1], [0.0, 0.0, 22.59], [4.5, 3.92, 22.59], [0.93, 2.27, 22.59], [2.71, 3.1, 24.06], [1.78, 5.37, 24.1], [3.64, 0.82, 24.1], [5.43, 6.19, 25.62], [4.51, 3.93, 25.54], [0.92, 2.26, 25.54], [2.71, 3.1, 26.93], [1.78, 5.37, 27.17], [3.65, 0.82, 27.17], [5.43, -0.0, 28.77], [4.41, 3.79, 28.51], [1.02, 2.41, 28.51], [2.71, 4.65, 42.65], [4.52, 4.64, 40.94], [3.62, -0.0, 40.93], [2.71, 4.65, 39.15], [4.52, 4.64, 37.39], [3.62, -0.0, 37.39], [2.71, 4.64, 35.62], [4.52, 4.65, 33.86], [3.61, 6.19, 33.86], [2.72, 4.63, 32.04], [4.54, 4.7, 30.44], [3.62, 0.02, 30.37], [2.71, 1.55, 42.65], [4.52, 1.55, 40.94], [3.62, 3.09, 40.93], [2.71, 1.55, 39.15], [4.52, 1.55, 37.39], [3.62, 3.1, 37.39], [2.71, 1.55, 35.62], [4.52, 1.55, 33.86], [3.61, 3.09, 33.85], [2.71, 1.56, 32.04], [4.51, 1.51, 30.41], [3.64, 3.08, 30.37], [5.42, 0.0, 42.65], [1.81, -0.0, 40.94], [0.9, 1.55, 40.93], [5.43, 0.0, 39.15], [1.81, -0.0, 37.39], [0.9, 1.55, 37.39], [5.43, -0.0, 35.62], [1.81, 6.19, 33.86], [0.91, 1.55, 33.86], [5.43, 6.19, 32.11], [1.81, 6.18, 30.37], [0.88, 1.49, 30.44], [5.42, 3.1, 42.65], [1.81, 3.09, 40.94], [0.9, 4.64, 40.93], [5.43, 3.1, 39.15], [1.81, 3.1, 37.39], [0.9, 4.64, 37.39], [5.43, 3.1, 35.62], [1.81, 3.1, 33.85], [0.91, 4.65, 33.86], [5.43, 3.1, 32.1], [1.79, 3.11, 30.37], [0.92, 4.68, 30.41]], "largest_force_eV_per_A": 0.02}, "notes_on_the_results": {"warnings": ["Alone, the slab of RuAs₂ has states deep in its gap, as a face that isn't fully reconstructed does. Its bare levels, the dipole and the work may therefore be far from a real surface's, and so may the line-up where the crystals hardly bond."]}, "run_times": ["structure search with the learned potential PET-MAD and D3 (93 atoms): 107 s on 16 vCPUs (AMD EPYC).", "r²SCAN+rVV10 potentials and edges of a bulk crystal in our DFT code (6 atoms): 9 s on 16 vCPUs (AMD EPYC).", "HSE06 band edges of a bulk crystal in our DFT code (6 atoms): 8 s on 16 vCPUs (AMD EPYC).", "r²SCAN+rVV10 relaxation of a slab in our DFT code, 5 runs (45 to 93 atoms): 42 to 691 s each on 16 vCPUs (Intel Xeon).", "r²SCAN+rVV10 single point of a slab in our DFT code, 5 runs (45 to 93 atoms): 28 to 650 s each on 16 vCPUs (Intel Xeon)."]}